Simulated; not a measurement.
{"series": "Ideal strengths of fcc Cu", "what_changes": "the load", "about": "These values are gathered from the members' own records, and the series may have further members that aren't given here. A pair of members is compared in the methods that have both. The methods disagree on it if two put it in opposite orders, each by more than any stated margin, and it's otherwise too close to tell if one is within that margin. Signs are counted likewise. A percentage is null where the mean size is within the margin. Agreement between methods doesn't show that they're right.", "quantities": [{"quantity": "the peak stress, in GPa", "methods_and_checks": [{"for": ["tension along [1 0 0]", "tension along [1 1 0]", "tension along [1 1 1]", "tension along [2 1 0]", "tension along [2 1 1]", "tension along [2 2 1]"], "about": "The ideal strength is the first peak of the true stress against the engineering strain, along a path that keeps the cell's periodicity and the symmetry that the load leaves. It is an upper bound for a crystal with no defects, and real ones usually fail far below it. Each functional followed its own path in VASP 6.6.1 (a patched build). On the cases calculated so far, the main method missed its check against published measurements, most of them taken from abstracts or at second hand: the limit in tension should be at least the strength of the best whiskers, nanowires and sheets, and was 2.4 times that at the median of 31 axes. But it was over 10% below in 5, mostly fcc metals along [1 1 0], whose measurements are themselves doubtful. Over all, the order was right in 84% of the pairs whose measurements differ by over 30%."}, {"for": ["compression along [1 0 0]", "compression along [1 1 0]", "compression along [1 1 1]", "uniaxial strain normal to (1 0 0)", "uniaxial strain normal to (1 1 0)", "uniaxial strain normal to (1 1 1)", "biaxial tension in (1 0 0)", "biaxial tension in (1 1 0)", "biaxial tension in (1 1 1)", "hydrostatic tension"], "about": "The ideal strength is the first peak of the true stress against the engineering strain, along a path that keeps the cell's periodicity and the symmetry that the load leaves. It is an upper bound for a crystal with no defects, and real ones usually fail far below it. Each functional followed its own path in VASP 6.6.1 (a patched build). Values of this sort haven't been checked against measurements."}, {"for": ["shear on (0 0 1) along [1 0 0]", "shear on (0 0 1) along [1 1 0]", "shear on (1 1 0) along [0 0 1]", "shear on (1 1 0) along [1 -1 0]", "shear on (1 1 1) along [-1 -1 2]", "shear on (1 1 1) along [1 -1 0]", "shear on (1 1 1) along [1 1 -2]"], "about": "The ideal strength is the first peak of the true stress against the engineering strain, along a path that keeps the cell's periodicity and the symmetry that the load leaves. It is an upper bound for a crystal with no defects, and real ones usually fail far below it. Each functional followed its own path in VASP 6.6.1 (a patched build). On the cases calculated so far, the main method missed its check against published measurements, most of them taken from abstracts or at second hand: a crystal's lowest limit in shear differed from the stress at an indenter's first pop-in by 38% (1.9 GPa) at the median of 22 crystals, and was the higher in 12, and the order was right in 83% of the pairs whose measurements differ by over 30%."}], "members": [{"member": "tension along [1 0 0]", "note": "In r²SCAN the path becomes unstable at about 9.3% strain and 9.78 GPa, which is 35% of its highest stress, by a long elastic wave that runs along about (0.7, -0.7, 0) in x, y and z and moves the atoms along (0.7, 0.7, 0). Beyond that the crystal would leave this path. It may fail there, or turn into a less symmetric form that carries more, which wasn't followed.", "r2SCAN": 27.9, "PBEsol": 29.4, "RPBE": 21.6}, {"member": "tension along [1 1 0]", "r2SCAN": 5.41, "PBEsol": 5.66, "RPBE": 4.43}, {"member": "tension along [1 1 1]", "note": "In r²SCAN the path becomes unstable at about 11.5% strain and 19.1 GPa, which is 80% of its highest stress, by a long elastic wave that runs along about (1, 0, 0) in x, y and z and moves the atoms along (0, -0.1, -1). Beyond that the crystal would leave this path. It may fail there, or turn into a less symmetric form that carries more, which wasn't followed.", "r2SCAN": 24.1, "PBEsol": 25.5, "RPBE": 18.7}, {"member": "tension along [2 1 0]", "r2SCAN": 6.04, "PBEsol": 6.32, "RPBE": 4.94}, {"member": "tension along [2 1 1]", "note": "In r²SCAN the path becomes unstable at about 8.1% strain and 10.5 GPa, which is 70% of its highest stress, by a long elastic wave that runs along about (1, 0, 0) in x, y and z and moves the atoms along (0, -0.6, -0.8). Beyond that the crystal would leave this path. It may fail there, or turn into a less symmetric form that carries more, which wasn't followed.", "r2SCAN": 15.0, "PBEsol": 15.4, "RPBE": 11.8}, {"member": "tension along [2 2 1]", "r2SCAN": 6.83, "PBEsol": 7.12, "RPBE": 5.56}, {"member": "compression along [1 0 0]", "r2SCAN": 3.7, "PBEsol": 3.93, "RPBE": 3.14}, {"member": "compression along [1 1 0]", "note": "In r²SCAN the path becomes unstable at about 6.2% strain and 16.2 GPa, which is 4% of its highest stress, by a long elastic wave that runs along about (0, 0, 1) in x, y and z and moves the atoms along (0, 1, 0). Beyond that the crystal would leave this path. It may fail there, or turn into a less symmetric form that carries more, which wasn't followed. In r²SCAN there is no peak. The stress hadn't clearly fallen at a strain of 30.0%, where the path was ended. Its highest was 397.2 GPa. In PBEsol there is no peak. The stress hadn't clearly fallen at a strain of 30.0%, where the path was ended. Its highest was 408.4 GPa. In RPBE there is no peak. The stress hadn't clearly fallen at a strain of 30.0%, where the path was ended. Its highest was 326.7 GPa."}, {"member": "compression along [1 1 1]", "note": "In r²SCAN the path becomes unstable at about 12.3% strain and 27.3 GPa, which is 91% of its highest stress, by a long elastic wave that runs along about (0, 0.8, 0.5) in x, y and z and moves the atoms along (1, 0, 0). Beyond that the crystal would leave this path. It may fail there, or turn into a less symmetric form that carries more, which wasn't followed.", "r2SCAN": 30.0, "PBEsol": 31.0, "RPBE": 24.1}, {"member": "shear on (0 0 1) along [1 0 0]", "r2SCAN": 7.04, "PBEsol": 7.12, "RPBE": 5.52}, {"member": "shear on (0 0 1) along [1 1 0]", "note": "In r²SCAN the path becomes unstable at about 13.4% strain and 9.03 GPa, which is 87% of its highest stress, by a long elastic wave that runs along about (0, -1, 0) in x, y and z and moves the atoms along (0.9, 0, 0.3). Beyond that the crystal would leave this path. It may fail there, or turn into a less symmetric form that carries more, which wasn't followed.", "r2SCAN": 10.3, "PBEsol": 10.6, "RPBE": 8.21}, {"member": "shear on (1 1 0) along [0 0 1]", "note": "In r²SCAN the path becomes unstable at about 16.8% strain and 13.3 GPa, which is 81% of its highest stress, by a long elastic wave that runs along about (-0.7, -0.7, 0.3) in x, y and z and moves the atoms along (-0.6, 0.1, -0.8). Beyond that the crystal would leave this path. It may fail there, or turn into a less symmetric form that carries more, which wasn't followed.", "r2SCAN": 16.4, "PBEsol": 16.9, "RPBE": 13.0}, {"member": "shear on (1 1 0) along [1 -1 0]", "r2SCAN": 2.49, "PBEsol": 2.65, "RPBE": 2.1}, {"member": "shear on (1 1 1) along [-1 -1 2]", "note": "In r²SCAN the path becomes unstable at about 12.4% strain and 6.22 GPa, which is 60% of its highest stress, by a long elastic wave that runs along about (-0.4, 0, 0.9) in x, y and z and moves the atoms along (0, 1, 0). Beyond that the crystal would leave this path. It may fail there, or turn into a less symmetric form that carries more, which wasn't followed.", "r2SCAN": 10.3, "PBEsol": 10.6, "RPBE": 8.16}, {"member": "shear on (1 1 1) along [1 -1 0]", "r2SCAN": 2.82, "PBEsol": 2.98, "RPBE": 2.37}, {"member": "shear on (1 1 1) along [1 1 -2]", "r2SCAN": 2.35, "PBEsol": 2.49, "RPBE": 1.98}, {"member": "uniaxial strain normal to (1 0 0)", "note": "In r²SCAN the path becomes unstable at about 13.8% strain and 19.3 GPa, which is 72% of its highest stress, by a long elastic wave that runs along about (0.7, -0.7, 0) in x, y and z and moves the atoms along (0.7, 0.7, 0). Beyond that the crystal would leave this path. It may fail there, or turn into a less symmetric form that carries more, which wasn't followed.", "r2SCAN": 26.9, "PBEsol": 28.2, "RPBE": 20.7}, {"member": "uniaxial strain normal to (1 1 0)", "note": "In r²SCAN the path becomes unstable at about 13.2% strain and 18.1 GPa, which is 80% of its highest stress, by a long elastic wave that runs along about (0.7, 0, 0.7) in x, y and z and moves the atoms along (-0.7, 0, 0.8). Beyond that the crystal would leave this path. It may fail there, or turn into a less symmetric form that carries more, which wasn't followed.", "r2SCAN": 22.5, "PBEsol": 23.6, "RPBE": 17.2}, {"member": "uniaxial strain normal to (1 1 1)", "note": "In r²SCAN the path becomes unstable at about 14.3% strain and 22.4 GPa, which is 92% of its highest stress, by a long elastic wave that runs along about (0.5, 0.9, 0) in x, y and z and moves the atoms along (0.1, 0, 1). Beyond that the crystal would leave this path. It may fail there, or turn into a less symmetric form that carries more, which wasn't followed.", "r2SCAN": 24.5, "PBEsol": 25.9, "RPBE": 18.9}, {"member": "biaxial tension in (1 0 0)", "r2SCAN": 3.48, "PBEsol": 3.73, "RPBE": 2.94}, {"member": "biaxial tension in (1 1 0)", "note": "In r²SCAN the path becomes unstable at about 7.3% strain and 16.0 GPa, which is 65% of its highest stress, by a long elastic wave that runs along about (0, 0, 1) in x, y and z and moves the atoms along (0, 1, 0). Beyond that the crystal would leave this path. It may fail there, or turn into a less symmetric form that carries more, which wasn't followed.", "r2SCAN": 24.8, "PBEsol": 25.9, "RPBE": 19.0}, {"member": "biaxial tension in (1 1 1)", "note": "In r²SCAN the path becomes unstable at about 11.1% strain and 15.6 GPa, which is 98% of its highest stress, by a long elastic wave that runs along about (-0.7, -0.4, 0.5) in x, y and z and moves the atoms along (-0.5, 0.9, 0). Beyond that the crystal would leave this path. It may fail there, or turn into a less symmetric form that carries more, which wasn't followed.", "r2SCAN": 15.9, "PBEsol": 16.6, "RPBE": 12.6}, {"member": "hydrostatic tension", "r2SCAN": 23.3, "PBEsol": 24.2, "RPBE": 17.6}], "agreement": {"margin": 0.2, "all methods": {"on_each_member's_sign": {"agree": 22, "disagree": 0}, "on_each_pair's_order": {"agree": 225, "disagree": 0, "too_close_to_tell": 6}}, "PBEsol against r2SCAN": {"on_each_member's_sign": {"agree": 22, "disagree": 0}, "on_each_pair's_order": {"agree": 226, "disagree": 0, "too_close_to_tell": 5}, "mean_difference": 0.625, "mean_absolute_difference_as_percent_of_the_mean_size": 4.4, "mean_absolute_difference_in_changes_between_members_as_percent_of_their_mean_size": 4.9}, "RPBE against r2SCAN": {"on_each_member's_sign": {"agree": 22, "disagree": 0}, "on_each_pair's_order": {"agree": 225, "disagree": 0, "too_close_to_tell": 6}, "mean_difference": -3.07, "mean_absolute_difference_as_percent_of_the_mean_size": 21.6, "mean_absolute_difference_in_changes_between_members_as_percent_of_their_mean_size": 23.3}}}, {"quantity": "the strain at the peak, in per cent", "methods_and_checks": [{"for": ["tension along [1 0 0]", "tension along [1 1 0]", "tension along [1 1 1]", "tension along [2 1 0]", "tension along [2 1 1]", "tension along [2 2 1]"], "about": "The ideal strength is the first peak of the true stress against the engineering strain, along a path that keeps the cell's periodicity and the symmetry that the load leaves. It is an upper bound for a crystal with no defects, and real ones usually fail far below it. Each functional followed its own path in VASP 6.6.1 (a patched build). On the cases calculated so far, the main method missed its check against published measurements, most of them taken from abstracts or at second hand: the limit in tension should be at least the strength of the best whiskers, nanowires and sheets, and was 2.4 times that at the median of 31 axes. But it was over 10% below in 5, mostly fcc metals along [1 1 0], whose measurements are themselves doubtful. Over all, the order was right in 84% of the pairs whose measurements differ by over 30%."}, {"for": ["compression along [1 0 0]", "compression along [1 1 0]", "compression along [1 1 1]", "uniaxial strain normal to (1 0 0)", "uniaxial strain normal to (1 1 0)", "uniaxial strain normal to (1 1 1)", "biaxial tension in (1 0 0)", "biaxial tension in (1 1 0)", "biaxial tension in (1 1 1)", "hydrostatic tension"], "about": "The ideal strength is the first peak of the true stress against the engineering strain, along a path that keeps the cell's periodicity and the symmetry that the load leaves. It is an upper bound for a crystal with no defects, and real ones usually fail far below it. Each functional followed its own path in VASP 6.6.1 (a patched build). Values of this sort haven't been checked against measurements."}, {"for": ["shear on (0 0 1) along [1 0 0]", "shear on (0 0 1) along [1 1 0]", "shear on (1 1 0) along [0 0 1]", "shear on (1 1 0) along [1 -1 0]", "shear on (1 1 1) along [-1 -1 2]", "shear on (1 1 1) along [1 -1 0]", "shear on (1 1 1) along [1 1 -2]"], "about": "The ideal strength is the first peak of the true stress against the engineering strain, along a path that keeps the cell's periodicity and the symmetry that the load leaves. It is an upper bound for a crystal with no defects, and real ones usually fail far below it. Each functional followed its own path in VASP 6.6.1 (a patched build). On the cases calculated so far, the main method missed its check against published measurements, most of them taken from abstracts or at second hand: a crystal's lowest limit in shear differed from the stress at an indenter's first pop-in by 38% (1.9 GPa) at the median of 22 crystals, and was the higher in 12, and the order was right in 83% of the pairs whose measurements differ by over 30%."}], "members": [{"member": "tension along [1 0 0]", "note": "In r²SCAN the path becomes unstable at about 9.3% strain and 9.78 GPa, which is 35% of its highest stress, by a long elastic wave that runs along about (0.7, -0.7, 0) in x, y and z and moves the atoms along (0.7, 0.7, 0). Beyond that the crystal would leave this path. It may fail there, or turn into a less symmetric form that carries more, which wasn't followed.", "r2SCAN": 37.5, "PBEsol": 37.5, "RPBE": 35.0}, {"member": "tension along [1 1 0]", "r2SCAN": 7.5, "PBEsol": 7.5, "RPBE": 7.5}, {"member": "tension along [1 1 1]", "note": "In r²SCAN the path becomes unstable at about 11.5% strain and 19.1 GPa, which is 80% of its highest stress, by a long elastic wave that runs along about (1, 0, 0) in x, y and z and moves the atoms along (0, -0.1, -1). Beyond that the crystal would leave this path. It may fail there, or turn into a less symmetric form that carries more, which wasn't followed.", "r2SCAN": 22.5, "PBEsol": 22.5, "RPBE": 22.5}, {"member": "tension along [2 1 0]", "r2SCAN": 7.5, "PBEsol": 7.5, "RPBE": 7.5}, {"member": "tension along [2 1 1]", "note": "In r²SCAN the path becomes unstable at about 8.1% strain and 10.5 GPa, which is 70% of its highest stress, by a long elastic wave that runs along about (1, 0, 0) in x, y and z and moves the atoms along (0, -0.6, -0.8). Beyond that the crystal would leave this path. It may fail there, or turn into a less symmetric form that carries more, which wasn't followed.", "r2SCAN": 20.0, "PBEsol": 20.0, "RPBE": 20.0}, {"member": "tension along [2 2 1]", "r2SCAN": 6.2, "PBEsol": 6.7, "RPBE": 6.9}, {"member": "compression along [1 0 0]", "r2SCAN": 8.6, "PBEsol": 8.6, "RPBE": 8.8}, {"member": "compression along [1 1 0]", "note": "In r²SCAN the path becomes unstable at about 6.2% strain and 16.2 GPa, which is 4% of its highest stress, by a long elastic wave that runs along about (0, 0, 1) in x, y and z and moves the atoms along (0, 1, 0). Beyond that the crystal would leave this path. It may fail there, or turn into a less symmetric form that carries more, which wasn't followed. In r²SCAN there is no peak. The stress hadn't clearly fallen at a strain of 30.0%, where the path was ended. Its highest was 397.2 GPa. In PBEsol there is no peak. The stress hadn't clearly fallen at a strain of 30.0%, where the path was ended. Its highest was 408.4 GPa. In RPBE there is no peak. The stress hadn't clearly fallen at a strain of 30.0%, where the path was ended. Its highest was 326.7 GPa."}, {"member": "compression along [1 1 1]", "note": "In r²SCAN the path becomes unstable at about 12.3% strain and 27.3 GPa, which is 91% of its highest stress, by a long elastic wave that runs along about (0, 0.8, 0.5) in x, y and z and moves the atoms along (1, 0, 0). Beyond that the crystal would leave this path. It may fail there, or turn into a less symmetric form that carries more, which wasn't followed.", "r2SCAN": 16.0, "PBEsol": 16.0, "RPBE": 16.0}, {"member": "shear on (0 0 1) along [1 0 0]", "r2SCAN": 11.2, "PBEsol": 11.2, "RPBE": 11.3}, {"member": "shear on (0 0 1) along [1 1 0]", "note": "In r²SCAN the path becomes unstable at about 13.4% strain and 9.03 GPa, which is 87% of its highest stress, by a long elastic wave that runs along about (0, -1, 0) in x, y and z and moves the atoms along (0.9, 0, 0.3). Beyond that the crystal would leave this path. It may fail there, or turn into a less symmetric form that carries more, which wasn't followed.", "r2SCAN": 21.0, "PBEsol": 21.0, "RPBE": 22.8}, {"member": "shear on (1 1 0) along [0 0 1]", "note": "In r²SCAN the path becomes unstable at about 16.8% strain and 13.3 GPa, which is 81% of its highest stress, by a long elastic wave that runs along about (-0.7, -0.7, 0.3) in x, y and z and moves the atoms along (-0.6, 0.1, -0.8). Beyond that the crystal would leave this path. It may fail there, or turn into a less symmetric form that carries more, which wasn't followed.", "r2SCAN": 26.4, "PBEsol": 28.0, "RPBE": 26.8}, {"member": "shear on (1 1 0) along [1 -1 0]", "r2SCAN": 14.0, "PBEsol": 14.0, "RPBE": 14.0}, {"member": "shear on (1 1 1) along [-1 -1 2]", "note": "In r²SCAN the path becomes unstable at about 12.4% strain and 6.22 GPa, which is 60% of its highest stress, by a long elastic wave that runs along about (-0.4, 0, 0.9) in x, y and z and moves the atoms along (0, 1, 0). Beyond that the crystal would leave this path. It may fail there, or turn into a less symmetric form that carries more, which wasn't followed.", "r2SCAN": 28.0, "PBEsol": 28.0, "RPBE": 28.0}, {"member": "shear on (1 1 1) along [1 -1 0]", "r2SCAN": 12.2, "PBEsol": 12.2, "RPBE": 12.2}, {"member": "shear on (1 1 1) along [1 1 -2]", "r2SCAN": 12.2, "PBEsol": 14.0, "RPBE": 14.0}, {"member": "uniaxial strain normal to (1 0 0)", "note": "In r²SCAN the path becomes unstable at about 13.8% strain and 19.3 GPa, which is 72% of its highest stress, by a long elastic wave that runs along about (0.7, -0.7, 0) in x, y and z and moves the atoms along (0.7, 0.7, 0). Beyond that the crystal would leave this path. It may fail there, or turn into a less symmetric form that carries more, which wasn't followed.", "r2SCAN": 33.0, "PBEsol": 33.0, "RPBE": 33.0}, {"member": "uniaxial strain normal to (1 1 0)", "note": "In r²SCAN the path becomes unstable at about 13.2% strain and 18.1 GPa, which is 80% of its highest stress, by a long elastic wave that runs along about (0.7, 0, 0.7) in x, y and z and moves the atoms along (-0.7, 0, 0.8). Beyond that the crystal would leave this path. It may fail there, or turn into a less symmetric form that carries more, which wasn't followed.", "r2SCAN": 39.0, "PBEsol": 42.0, "RPBE": 40.5}, {"member": "uniaxial strain normal to (1 1 1)", "note": "In r²SCAN the path becomes unstable at about 14.3% strain and 22.4 GPa, which is 92% of its highest stress, by a long elastic wave that runs along about (0.5, 0.9, 0) in x, y and z and moves the atoms along (0.1, 0, 1). Beyond that the crystal would leave this path. It may fail there, or turn into a less symmetric form that carries more, which wasn't followed.", "r2SCAN": 21.0, "PBEsol": 24.0, "RPBE": 21.0}, {"member": "biaxial tension in (1 0 0)", "r2SCAN": 5.0, "PBEsol": 5.0, "RPBE": 5.0}, {"member": "biaxial tension in (1 1 0)", "note": "In r²SCAN the path becomes unstable at about 7.3% strain and 16.0 GPa, which is 65% of its highest stress, by a long elastic wave that runs along about (0, 0, 1) in x, y and z and moves the atoms along (0, 1, 0). Beyond that the crystal would leave this path. It may fail there, or turn into a less symmetric form that carries more, which wasn't followed.", "r2SCAN": 22.0, "PBEsol": 20.0, "RPBE": 20.0}, {"member": "biaxial tension in (1 1 1)", "note": "In r²SCAN the path becomes unstable at about 11.1% strain and 15.6 GPa, which is 98% of its highest stress, by a long elastic wave that runs along about (-0.7, -0.4, 0.5) in x, y and z and moves the atoms along (-0.5, 0.9, 0). Beyond that the crystal would leave this path. It may fail there, or turn into a less symmetric form that carries more, which wasn't followed.", "r2SCAN": 14.0, "PBEsol": 14.0, "RPBE": 14.0}, {"member": "hydrostatic tension", "r2SCAN": 14.0, "PBEsol": 14.0, "RPBE": 14.0}], "agreement": {"margin": 2.0, "all methods": {"on_each_member's_sign": {"agree": 22, "disagree": 0}, "on_each_pair's_order": {"agree": 196, "disagree": 0, "too_close_to_tell": 35}}, "PBEsol against r2SCAN": {"on_each_member's_sign": {"agree": 22, "disagree": 0}, "on_each_pair's_order": {"agree": 197, "disagree": 0, "too_close_to_tell": 34}, "mean_difference": 0.359, "mean_absolute_difference_as_percent_of_the_mean_size": 3.0, "mean_absolute_difference_in_changes_between_members_as_percent_of_their_mean_size": 8.5}, "RPBE against r2SCAN": {"on_each_member's_sign": {"agree": 22, "disagree": 0}, "on_each_pair's_order": {"agree": 196, "disagree": 0, "too_close_to_tell": 35}, "mean_difference": 0.0909, "mean_absolute_difference_as_percent_of_the_mean_size": 2.8, "mean_absolute_difference_in_changes_between_members_as_percent_of_their_mean_size": 7.9}}}]}